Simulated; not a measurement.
{"capacitor": "A film of monoclinic (P2₁/c) HfO₂ (001), 8 cation planes thick, at the polar bulk's lattice, between Ir(110) electrodes", "model": "It's a periodic stack at 0 K, which starts as one domain with abrupt, coherent interfaces, though the search may move their outermost anions. One slab of the electrode joins the film's top to the next image's bottom, which shorts the capacitor. The cell's area is 78.5 Å², each plane has 6 of the film's cations, and the electrodes are strained onto it. Below, the bulk is a crystal that is held at the film's lattice in the plane, and relaxed across it. Unless a change is named, the film starts stoichiometric, with each face ending in half of a plane of O, one for each outermost cation. Its twofold axis lies in the plane, along the polar bulk's long axis, and is listed first. Polarisation is counted from the cubic fluorite's, with every O kept between its two planes of cations.", "method": "Plane-wave PAW DFT in VASP 6.6.1 at 520 eV, with 2 irreducible k-points, Gaussian smearing of 0.15 eV and no spin. For each face the learned potential PET-MAD proposed structures, from a basin-hopping search of the registry and the outermost atoms' places, at one orientation of the electrode. Where it found several low ones, they were ranked by three DFT steps each, in a film of 6 cation planes whose middle was held as in the bulk. The whole stack's atoms and its third cell vector were then relaxed in r²SCAN+rVV10, with PET-MAD proposing the steps. Every other method is a single point on that structure. A barrier is the distance from the Fermi level to the film's band edge, extrapolated to its outermost cations along the straight line of the electrostatic potential at its middle's atoms, whose slope is the field. In a polar (001) fluorite that line is fitted with a tail from each face, which falls to 31% a plane, so its field is the one that the middle would have without the faces' distortions. r²SCAN+rVV10's edges are those of a crystal that repeats the film's middle, on a Γ-centred mesh and without spin–orbit coupling. Each other method's edges are those, moved by its difference from r²SCAN+rVV10 in the bulk. r²SCAN+rVV10, PBEsol, LDA and RPBE, whose gaps are too small, are each self-consistent in the whole stack, as is TASK, whose gap is wider. The values with HSE06's edges keep r²SCAN+rVV10's potential and Fermi level in the stack. The polarisation is the Berry phase of the crystal that repeats the middle, and the displacement field adds the electrons' response to the film's field, by PBEsol's optical permittivity. A layer's offset is null where it lacks a fifth or more of the bulk's anions. A contact is a pair within 1.2 times the sum of its covalent radii, and isn't a bond where anions lie between two metals.", "known_errors": "These ideal interfaces miss our marks against measured ones, which are rough, oxidised and full of defects. Our 52 barriers with HSE06's edges are a mean of 0.6 eV (28%) off, counting three that we couldn't calculate as wholly wrong, and their changes between electrodes 0.47 eV (94%), with 71% of signs right. In GaN the Fermi level always came out too near the valence band, by up to 1.2 eV. In our own tests, HSE06 in the whole stack differed from its edges alone by a mean of 0.15 eV, and by up to 0.7 (25%). An electrode twice as thick moved two stacks' barriers by up to 0.07 eV (3%), and Quantum ESPRESSO matched VASP's PBEsol barriers to a mean of 0.01 eV (under 1%). These energies have no measured values to be checked against. Faces of nearly the same energy can have very different barriers, and the search can miss a lower one. Between HfO₂, Hf₀.₅Zr₀.₅O₂ and ZrO₂ on one electrode, beyond the usual shift between those films, 30% of the barriers differed by over 0.25 eV (14% of their mean), and the worst by 2.5 eV, which can reverse the change on switching. So such a difference may come from the face that was found, and not from the film or electrode.", "numerical_checks": "The relaxation took 7 DFT points, and left a largest force of 0.021 eV/Å. A single point with spin ended with no moment over 0.05 µB. A finer k-mesh moves PBEsol's barriers by up to 0.023 eV (0.6% of its gap), and the voltage across the film from -0.004 to -0.005 V.", "the_film's_bulk": {"lattice": "held at the film's in the plane", "atoms_in_its_cell": 12, "that_cell's_r²SCAN+rVV10_edges_A": [5.221, 5.012, 5.23], "angles_deg": [98.7, 90.0, 90.0], "gaps_eV": {"r²SCAN+rVV10": 4.65, "PBEsol": 4.08, "LDA": 4.0, "RPBE": 4.26, "TASK": 5.51, "HSE06": 5.78}, "the_polar_phase's_r²SCAN+rVV10_polarisation_across_the_film_uC_per_cm2": 54.8, "its_PBEsol_optical_permittivity": 5.0}, "the_electrodes": {"crystal": "fcc Ir", "face": "Ir(110)", "r²SCAN+rVV10_bulk_a_b_c_A": [3.847, 3.847, 3.847], "principal_strains_to_fit_the_film_percent": [-2.3, -4.0], "atomic_planes": 7, "atoms_in_its_first_plane": {"Ir": 8}}, "against_the_polar_film": {"about": "Both capacitors have the same atoms and the polar bulk's lattice in the plane, and each has its own lowest interfaces.", "this_film": "It stays monoclinic.", "the_polar_film": "It stays polar, with 106% of the bulk's polarisation across its middle.", "energy_over_the_polar_capacitor_meV_per_formula_unit": {"r²SCAN+rVV10": -32.0, "PBEsol": -44.0, "LDA": -31.0, "RPBE": -88.0, "the_methods_agree_in_sign": "yes", "PBEsol_on_a_finer_k-mesh": -45.0}, "the_same_for_the_bulk_crystals_in_that_plane_meV_per_formula_unit": {"r²SCAN+rVV10": -40.0, "PBEsol": -53.0, "LDA": -45.0, "RPBE": -77.0}, "what_the_two_interfaces_and_the_field_add_to_that_difference_J_per_m2": {"r²SCAN+rVV10": 0.07, "PBEsol": 0.09, "LDA": 0.14, "RPBE": -0.11}}, "the_film": {"outcome": "It stays monoclinic.", "between_the_outermost_cation_planes_A": 18.1, "barriers_at_the_bottom_and_top_eV": {"HSE06's edges on r²SCAN+rVV10's line-up": {"for_electrons": [2.54, 2.54], "for_holes": [3.22, 3.22]}, "r²SCAN+rVV10": {"for_electrons": [2.15, 2.14], "for_holes": [2.49, 2.5]}, "PBEsol": {"for_electrons": [1.8, 1.8], "for_holes": [2.26, 2.27]}, "LDA": {"for_electrons": [1.75, 1.74], "for_holes": [2.23, 2.24]}, "RPBE": {"for_electrons": [1.95, 1.95], "for_holes": [2.29, 2.29]}, "TASK": {"for_electrons": [2.66, 2.66], "for_holes": [2.83, 2.84]}, "PBEsol_on_a_finer_k-mesh": {"for_electrons": [1.78, 1.77], "for_holes": [2.28, 2.29]}}, "upward_field_in_the_film_MV_per_cm": {"r²SCAN+rVV10": 0.0, "PBEsol": 0.0, "LDA": 0.0, "RPBE": 0.0, "TASK": 0.0}, "r²SCAN+rVV10_in_the_middle": {"upward_polarisation_of_its_structure_at_no_field_uC_per_cm2": 0.0, "upward_displacement_field_uC_per_cm2": 0.0, "strain_across_the_film_percent": 0.2}, "r²SCAN+rVV10_cation_planes_from_the_bottom": {"height_A": [0.0, 2.57, 5.16, 7.75, 10.34, 12.93, 15.52, 18.1], "cations'_offset_above_their_layer's_anions_A": [null, 0.0, 0.0, 0.0, 0.0, 0.0, 0.0, null], "that_offset_in_the_bulk_A": [0.0, 0.0, 0.0, 0.0, 0.0, 0.0, 0.0, 0.0], "states_at_the_Fermi_level_per_eV_and_cation": [0.066, 0.0041, 0.00024, 1.6e-05, 1.6e-05, 0.00024, 0.0041, 0.066], "cations'_mean_Bader_charge_e": [2.51, 2.64, 2.64, 2.64, 2.64, 2.64, 2.64, 2.51]}, "r²SCAN+rVV10_interfaces": {"bottom": {"outermost_cations_to_the_electrode's_first_plane_A": 2.64, "that_plane's_buckling_A": 0.37, "outermost_non-metals'_heights_beyond_those_cations_A": {"O": [0.09, 0.65, 0.67, 1.01, 1.03, 1.07]}, "contacts_from_the_film_to_the_electrode": [{"pair": "O–Ir", "per_nm2": 6.4, "shortest_and_mean_A": [1.93, 2.02]}, {"pair": "Hf–Ir", "per_nm2": 21.7, "shortest_and_mean_A": [2.84, 3.28]}], "Bader_charge_of_the_electrode's_nearer_half_e_per_nm2": -0.28, "outermost_non-metals'_mean_Bader_charges_e": {"O": -1.17}, "search": "PET-MAD relaxed 192 structures, and DFT tried 4. In J/m² over the chosen one they had 0.00, 0.10, 0.07, 0.10 in r²SCAN+rVV10, roughly, and 0.00, 0.02, 0.02, 0.06 on PET-MAD."}, "top": {"outermost_cations_to_the_electrode's_first_plane_A": 2.64, "that_plane's_buckling_A": 0.37, "outermost_non-metals'_heights_beyond_those_cations_A": {"O": [0.1, 0.64, 0.67, 1.02, 1.03, 1.07]}, "contacts_from_the_film_to_the_electrode": [{"pair": "O–Ir", "per_nm2": 6.4, "shortest_and_mean_A": [1.93, 2.02]}, {"pair": "Hf–Ir", "per_nm2": 22.9, "shortest_and_mean_A": [2.84, 3.31]}], "Bader_charge_of_the_electrode's_nearer_half_e_per_nm2": -0.28, "outermost_non-metals'_mean_Bader_charges_e": {"O": -1.17}, "search": "PET-MAD relaxed 192 structures, and DFT tried 4. In J/m² over the chosen one they had 0.00, 0.10, 0.06, 0.10 in r²SCAN+rVV10, roughly, and 0.00, 0.02, 0.02, 0.06 on PET-MAD."}}, "r²SCAN+rVV10_structure": {"formula": "O96Hf48Ir56", "cell_A": [[5.221, 0.0, 0.0], [0.0, 15.035, 0.0], [2.234, 6.756, 31.657]], "only_these_atoms_are_printed": "those from 0.7 Å inside the outermost cations' planes to 3.7 Å outside", "atoms_x_y_z_A": "Ir 4.09 10.24 -2.78; Ir 1.51 14.00 -2.75; Ir 1.49 10.24 -2.72; Ir 1.51 2.70 -2.68; Ir 4.11 14.04 -2.67; Ir 4.13 2.67 -2.58; Ir 4.12 6.52 -2.50; Ir 1.55 6.54 -2.41; O 1.40 1.48 -1.07; O 1.45 11.32 -1.03; O 4.01 11.02 -1.01; O 4.12 13.63 -0.67; O 4.34 3.43 -0.65; Hf 0.19 5.17 -0.33; Hf 0.26 0.04 -0.20; O 4.61 8.20 -0.09; Hf 0.22 10.04 0.06; Hf 2.85 7.35 0.13; Hf 2.79 2.37 0.14; Hf 2.86 12.21 0.20; O 1.68 4.01 0.39; O 1.98 9.07 0.49; O 1.64 13.88 0.50; O 3.62 5.85 17.59; O 3.29 10.67 17.60; O 3.57 0.68 17.70; Hf 2.40 7.52 17.90; Hf 2.47 2.32 17.96; Hf 2.41 12.38 17.97; Hf 5.04 9.69 18.04; O 0.65 11.53 18.20; Hf 5.00 4.66 18.30; Hf 5.07 14.56 18.43; O 0.91 1.26 18.74; O 1.14 6.10 18.77; O 1.24 8.70 19.11; O 3.81 8.41 19.12; O 3.85 3.22 19.17; Ir 3.70 13.19 20.51; Ir 1.12 13.21 20.59; Ir 1.12 2.03 20.68; Ir 1.14 5.69 20.77; Ir 3.74 2.00 20.78; Ir 3.76 9.49 20.82; Ir 3.74 5.73 20.85; Ir 1.15 9.49 20.88"}}, "run_times": ["r²SCAN+rVV10 relaxation of the film's bulk crystal in VASP, 2 runs (12 atoms): 678 to 857 s each on 32 vCPUs (AMD EPYC).", "r²SCAN+rVV10, PBEsol, LDA, RPBE, TASK band edges of the film's bulk crystal in VASP, 2 runs (12 atoms): 100 to 106 s each on 32 vCPUs (AMD EPYC).", "HSE06 band edges of the film's bulk crystal in VASP, 2 runs (12 atoms): 1,671 to 2,133 s each on 32 vCPUs (AMD EPYC).", "r²SCAN+rVV10 Berry phases and PBEsol optical permittivity of the film's bulk crystal in VASP (12 atoms): 1,045 s on 32 vCPUs (AMD EPYC).", "r²SCAN+rVV10 relaxation of an electrode's bulk crystal in VASP (4 atoms): 359 s on 16 vCPUs (AMD EPYC).", "search for an interface's structure with the learned potential PET-MAD, 4 runs (128 atoms): 597 to 1,030 s each on 32 vCPUs (AMD EPYC, Intel Xeon).", "first relaxation of a capacitor with the learned potential PET-MAD, 16 runs (164 to 200 atoms): 12 to 28 s each on 8 vCPUs (AMD EPYC, Intel Xeon).", "r²SCAN+rVV10 relaxation of a capacitor in VASP, with steps from PET-MAD, 16 runs (164 to 200 atoms): 1,749 to 5,420 s each on 32 vCPUs (AMD EPYC, Intel Xeon).", "r²SCAN+rVV10 single point of a capacitor in VASP, with Bader charges by critic2, 2 runs (200 atoms): 1,173 to 1,694 s each on 32 vCPUs (Intel Xeon).", "PBEsol, LDA, RPBE single points of a capacitor in VASP, 2 runs (200 atoms): 1,967 to 2,947 s each on 32 vCPUs (AMD EPYC, Intel Xeon).", "PBEsol single point of a capacitor in VASP, 2 runs (200 atoms): 1,415 to 2,257 s each on 32 vCPUs (AMD EPYC, Intel Xeon).", "r²SCAN+rVV10 single point of a capacitor with spin in VASP, 2 runs (200 atoms): 2,846 to 4,660 s each on 32 vCPUs (AMD EPYC).", "TASK single point of a capacitor in VASP, 2 runs (200 atoms): 1,219 to 2,231 s each on 32 vCPUs (AMD EPYC).", "r²SCAN+rVV10 band edges and Berry phase of a crystal that repeats the film's middle in VASP, 2 runs (12 atoms): 75 to 106 s each on 32 vCPUs (AMD EPYC, Intel Xeon)."]}